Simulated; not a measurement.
{"title": "Ordered monolayers of R–COOH (R = 1H,1H,2H,2H-perfluorodecyl) on bare Ti(0001)", "method": "Plane-wave PAW DFT in VASP 6.6.1, at 0 K with no vibrations. rev-vdW-DF2 relaxed the structures, and r²SCAN+rVV10, optB88-vdW and BEEF-vdW are single points on those. The three vdW-DFs use VASP's recommended PAW datasets at 500 eV, and r²SCAN+rVV10 harder ones at 600 eV. The single points have real-space projectors, a dipole correction and on a metal a finer mesh of k-points than the relaxations. Smearing is Gaussian, of 0.15 eV on a metal and otherwise 0.03, and energies are extrapolated to none. At each density, rigid molecules with extended chains were packed from random starts, the learned potential PET-MAD-S with D3 relaxed and varied the best of those, and DFT relaxed the lowest few. The free molecule is the lowest of up to four conformers, with its chain extended. A second search on the potential began from the lowest arrangements of the heads and their protons that it had found with ethyl tails.", "known_errors": "This kind of calculation missed our marks against measured monolayers, each of which was compared at its measured density, or else at the one with the lowest energy per molecule. For 33 layers the change of work function was off by 0.5 to 0.6 eV (69 to 87%, by the functional), mostly too negative, which is about as poor as guessing one value. Only 8 of those were measured from a clean face, and there rev-vdW-DF2 was off by 0.4 eV (56%). The tilts of 22 were off by 23° (109%), mostly too large. The thicknesses of 13 were off by 18%, and the densities of 18 by 19%, both mostly too small. The energies are unchecked. A second, harder search of 55 random layers found a packing over 0.1 eV lower for 3 of them, by up to 0.3 eV (16%). It moved their changes of work function, which depend strongly on the packing, by about 0.14 eV (12%) on average, and by up to 1.6 eV. Finer k-points moved 16 layers' energies by at most 0.02 eV (0.3% on average). The layer is a perfect crystal with at most three molecules in its cell, on a flat face. So small a cell can space the heads unevenly, which overstates a layer's crowding. A real layer has disordered chains, domains and pinholes, and may rebuild the face, as thiolates do on Cu, Ag and Au by binding adatoms. The search started from the stated form of the head, with acidic protons free to move, so another form may be lower. No barrier to forming the layer, or to its falling apart, was calculated. The energies leave out the entropy that a gas loses on binding, and any solvent, so they don't by themselves say which density forms. ", "face": {"name": "bare Ti(0001)", "made": "The slab was cut from the bulk crystal, with 4 atomic layers. The lowest 2 are held at the bulk's places. It keeps the lattice constants of r²SCAN+rVV10, and was relaxed again in each layer's own cell.", "caveat": "This slab's lowest state is magnetic in r²SCAN+rVV10, and more weakly so in RPBE, which wasn't checked against a measurement. The values here are with no spin."}, "molecule": {"formula": "C₁₁H₅F₁₇O₂", "smiles": "OC(=O)CCC(F)(F)C(F)(F)C(F)(F)C(F)(F)C(F)(F)C(F)(F)C(F)(F)C(F)(F)F", "R": "1H,1H,2H,2H-perfluorodecyl"}, "equation": "R–COOH → RCOO* + ½ H₂", "notation": "* marks what is on the face, and a negative energy is downhill from the clean face and the gas. A tilt is from the face's normal, and the thickness runs from the clean face's highest atom to each molecule's highest, both other than H, and is averaged over the cell's molecules. The change of work function is that of the vacuum level over the face, against that under the slab.", "layers": [{"molecules_per_nm²": 3.37, "area_per_molecule_Å²": 29.7, "molecules_in_the_cell": 1, "k_points": "8×8", "energy_of_the_equation_per_molecule_eV": {"rev-vdW-DF2": -5.61, "r²SCAN+rVV10": -6.29, "optB88-vdW": -6.19, "BEEF-vdW": -5.26}, "energy_per_area_in_rev-vdW-DF2_eV_per_nm²": -18.9, "change_of_work_function_eV": {"rev-vdW-DF2": 0.3, "r²SCAN+rVV10": 0.04, "optB88-vdW": 0.37, "BEEF-vdW": 0.44}, "work_function_of_the_clean_slab_eV": {"rev-vdW-DF2": 4.59, "r²SCAN+rVV10": 4.63, "optB88-vdW": 4.58, "BEEF-vdW": 4.53}, "tilt_of_each_tail_degrees": [33], "thickness_Å": 13.7, "gauche_bonds_within_the_cell's_tails": 0, "each_molecule's_bonds_to_the_face_Å": ["O–Ti 2.05, O–Ti 2.07, O–Ti 2.10, O–Ti 2.10, O–Ti 2.20, O–Ti 2.20, C–Ti 2.29, C–Ti 2.30, C–Ti 2.54"], "packings_relaxed_with_the_potential": 233, "DFT's_other_packings_above_it_eV_per_molecule": [0.05, 0.1, 0.1], "doubts": ["Some of these results are doubtful; see the notes after them."], "notes_on_the_results": {"doubts": ["A carboxylate has bent over, and binds through its carbon too, with two single C–O bonds. Its dipole is unlike the upright form's.", "A run with spin in rev-vdW-DF2, on the relaxations' k-points, kept 2.7 μB a cell, which the values leave out."]}}, {"molecules_per_nm²": 2.69, "area_per_molecule_Å²": 37.1, "molecules_in_the_cell": 1, "k_points": "6×9", "energy_of_the_equation_per_molecule_eV": {"rev-vdW-DF2": -5.65, "r²SCAN+rVV10": -6.3, "optB88-vdW": -6.25, "BEEF-vdW": -5.22}, "energy_per_area_in_rev-vdW-DF2_eV_per_nm²": -15.2, "change_of_work_function_eV": {"rev-vdW-DF2": -0.85, "r²SCAN+rVV10": -1.09, "optB88-vdW": -0.82, "BEEF-vdW": -0.76}, "work_function_of_the_clean_slab_eV": {"rev-vdW-DF2": 4.56, "r²SCAN+rVV10": 4.62, "optB88-vdW": 4.58, "BEEF-vdW": 4.53}, "tilt_of_each_tail_degrees": [50], "thickness_Å": 11.4, "gauche_bonds_within_the_cell's_tails": 1, "each_molecule's_bonds_to_the_face_Å": ["O–Ti 2.06, O–Ti 2.08, O–Ti 2.11, O–Ti 2.11, O–Ti 2.12, O–Ti 2.15, C–Ti 2.30, C–Ti 2.37, C–Ti 2.55"], "packings_relaxed_with_the_potential": 240, "DFT's_other_packings_above_it_eV_per_molecule": [0.04, 0.19], "doubts": ["Some of these results are doubtful; see the notes after them."], "notes_on_the_results": {"doubts": ["A carboxylate has bent over, and binds through its carbon too, with two single C–O bonds. Its dipole is unlike the upright form's.", "A run with spin in rev-vdW-DF2, on the relaxations' k-points, kept 2.9 μB a cell, which the values leave out."]}}, {"molecules_per_nm²": 2.25, "area_per_molecule_Å²": 44.5, "molecules_in_the_cell": 1, "k_points": "6×7", "energy_of_the_equation_per_molecule_eV": {"rev-vdW-DF2": -5.63, "r²SCAN+rVV10": -6.31, "optB88-vdW": -6.19, "BEEF-vdW": -5.21}, "energy_per_area_in_rev-vdW-DF2_eV_per_nm²": -12.7, "change_of_work_function_eV": {"rev-vdW-DF2": -0.92, "r²SCAN+rVV10": -1.15, "optB88-vdW": -0.9, "BEEF-vdW": -0.83}, "work_function_of_the_clean_slab_eV": {"rev-vdW-DF2": 4.57, "r²SCAN+rVV10": 4.63, "optB88-vdW": 4.58, "BEEF-vdW": 4.53}, "tilt_of_each_tail_degrees": [60], "thickness_Å": 10.4, "gauche_bonds_within_the_cell's_tails": 0, "each_molecule's_bonds_to_the_face_Å": ["O–Ti 2.06, O–Ti 2.08, O–Ti 2.09, O–Ti 2.10, O–Ti 2.12, O–Ti 2.12, C–Ti 2.28, C–Ti 2.34, C–Ti 2.56"], "packings_relaxed_with_the_potential": 236, "DFT's_other_packings_above_it_eV_per_molecule": [0.15, 0.15, 0.34], "doubts": ["Some of these results are doubtful; see the notes after them."], "notes_on_the_results": {"doubts": ["A carboxylate has bent over, and binds through its carbon too, with two single C–O bonds. Its dipole is unlike the upright form's.", "A run with spin in rev-vdW-DF2, on the relaxations' k-points, kept 3.7 μB a cell, which the values leave out."]}}], "between_the_densities": {"molecules_per_nm²_with_the_lowest_energy_per_molecule": {"rev-vdW-DF2": 2.69, "r²SCAN+rVV10": 2.25, "optB88-vdW": 2.69, "BEEF-vdW": 3.37}, "one_density_is_within_0.05_eV_of_the_lowest_in_every_method": true, "energy_of_each_added_molecule_eV": {"from 2.25 to 2.69 per nm²": {"rev-vdW-DF2": -5.7, "r²SCAN+rVV10": -6.3, "optB88-vdW": -6.6, "BEEF-vdW": -5.3}, "from 2.69 to 3.37 per nm²": {"rev-vdW-DF2": -5.4, "r²SCAN+rVV10": -6.3, "optB88-vdW": -5.9, "BEEF-vdW": -5.4}}, "note": "An added molecule's energy is a small difference between two layers, which magnifies their errors several times."}, "structure_of_one_layer": {"molecules_per_nm²": 3.37, "cell_Å": [[5.855, 0.0, 0.0], [-2.928, 5.071, 0.0], [0.0, 0.0, 42.0]], "atoms_Å": ["Ti 0.00 1.69 1.00 held", "Ti 1.46 0.85 3.31 held", "Ti -0.04 1.73 5.72", "Ti 1.34 0.92 8.07", "Ti -1.46 4.23 1.00 held", "Ti 0.00 3.38 3.31 held", "Ti -1.46 4.34 5.69", "Ti 0.03 3.49 7.83", "Ti 2.93 1.69 1.00 held", "Ti 4.39 0.85 3.31 held", "Ti 2.84 1.63 5.69", "Ti 4.33 0.77 7.83", "Ti 1.46 4.23 1.00 held", "Ti 2.93 3.38 3.31 held", "Ti 1.49 4.21 5.64", "Ti 3.05 3.31 7.81", "O 1.49 2.85 9.13", "C 1.41 4.26 9.49", "O 2.69 4.89 9.14", "C 1.07 4.40 10.96", "C 1.34 5.82 11.48", "C 0.64 6.03 12.81", "F 0.83 4.94 13.63", "F -0.72 6.16 12.61", "C 1.14 7.30 13.58", "F 2.50 7.22 13.68", "F 0.84 8.40 12.79", "C 0.55 7.51 15.01", "F -0.81 7.57 14.92", "F 0.90 6.42 15.75", "C 1.04 8.79 15.78", "F 2.39 8.70 15.95", "F 0.75 9.89 15.02", "C 0.37 8.98 17.19", "F -0.93 9.36 17.02", "F 0.41 7.79 17.87", "C 1.08 10.04 18.09", "F 2.29 9.55 18.49", "F 1.29 11.17 17.35", "C 0.25 10.44 19.37", "F -0.56 11.50 19.06", "F -0.54 9.40 19.77", "C 1.13 10.85 20.60", "F 1.74 9.77 21.13", "F 0.33 11.41 21.54", "F 2.06 11.75 20.23", "H 1.66 3.67 11.55", "H 0.01 4.14 11.08", "H 0.96 6.59 10.78", "H 2.42 5.98 11.60"]}, "run_times": ["rev-vdW-DF2 relaxation of a molecule in VASP, with the learned potential PET-MAD-S choosing the steps, 2 runs (35 atoms): 858 to 1,319 s each on 32 vCPUs (AMD EPYC).", "single points of a molecule in VASP, in rev-vdW-DF2, optB88-vdW, BEEF-vdW (35 atoms): 770 s on 32 vCPUs (Intel Xeon).", "single points of a molecule in VASP, in r²SCAN+rVV10 (35 atoms): 726 s on 32 vCPUs (AMD EPYC).", "rev-vdW-DF2 relaxation of a molecule in VASP, with the learned potential PET-MAD-S choosing the steps (2 atoms): 160 s on 8 vCPUs (AMD EPYC).", "single points of a molecule in VASP, in rev-vdW-DF2, optB88-vdW, BEEF-vdW (2 atoms): 206 s on 8 vCPUs (AMD EPYC).", "single points of a molecule in VASP, in r²SCAN+rVV10 (2 atoms): 183 s on 8 vCPUs (AMD EPYC).", "search over packings with the learned potential PET-MAD-S and D3, 18 runs (26 to 58 atoms): 116 to 533 s each on 16 vCPUs (AMD EPYC, Intel Xeon).", "rev-vdW-DF2 relaxation in VASP, with the learned potential PET-MAD-S choosing the steps, 12 runs (16 to 50 atoms): 787 to 4,644 s each on 16 vCPUs (AMD EPYC, Intel Xeon).", "single points in VASP, in rev-vdW-DF2, optB88-vdW, BEEF-vdW, 6 runs (16 to 50 atoms): 2,045 to 5,846 s each on 16 vCPUs (AMD EPYC, Intel Xeon).", "single points in VASP, in r²SCAN+rVV10, 6 runs (16 to 58 atoms): 6,510 to 18,254 s each on 32 vCPUs (AMD EPYC, Intel Xeon).", "single points in VASP, in rev-vdW-DF2, with spin (50 atoms): 2,683 s on 16 vCPUs (Intel Xeon).", "rev-vdW-DF2 relaxation in VASP, with the learned potential PET-MAD-S choosing the steps, 8 runs (54 to 58 atoms): 2,505 to 8,771 s each on 32 vCPUs (AMD EPYC, Intel Xeon).", "single points in VASP, in rev-vdW-DF2, optB88-vdW, BEEF-vdW, 2 runs (54 to 58 atoms): 3,244 to 4,389 s each on 32 vCPUs (AMD EPYC, Intel Xeon).", "single points in VASP, in rev-vdW-DF2, with spin, 2 runs (54 to 58 atoms): 1,495 to 1,546 s each on 32 vCPUs (AMD EPYC, Intel Xeon)."]}